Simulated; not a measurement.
{"formula": "K2GeSi3O9", "space_group": "P6_3/m", "property": "orbital make-up of the electronic states", "method": {"name": "r²SCAN, with Löwdin's projections of the states", "program": "our DFT code", "known_error": "In our tests on 61 crystals, our DFT code and VASP agreed within 0.05 eV on a centre and 1 point on a share nine times in ten, but another choice of orbitals often changes a share by 10 to 60% of itself, and typically moves a centre by 0.1 eV, or by 0.3 for an early metal's d and 0.7 for a metal's p."}, "notes": ["Our DFT code projects the states on free atoms' orbitals, made orthogonal by Löwdin's method, and our own script averages over energy, so counts and shares are approximate.", "A shell's centre is the mean energy of the middle 80% of its filled states, over all its element's atoms, and its marks are the means around their 10% and 90% points. Its count includes its share of the bonds, so a formally empty shell has one too.", "What a shell has below the lowest energy that is counted, as in the 2s bands of N, O and F, is left out, so its count can be short.", "Energies are from the valence-band top, and states are counted down to −12 eV, or −17 for K 3p and Ge 4s. A shell may have gaps between its marks, so its centre is a mean and needn't be a level. Weight in a distant band can pull a mark far out, and the centre too.", "The shares of the highest filled and the lowest empty state are means over any states that are degenerate with them. Those within 0.3 eV can differ, since a flatter band nearby can outweigh that state.", "The remaining notes are on the crystal's structure and ground state.", "The gap in r²SCAN is typically 20 to 30% too narrow, by our tests."], "caution": "Some of these results are doubtful; see the notes after them.", "structure": {"cell": {"a": 6.701, "c": 9.73}, "sites": [["K", "4f", "1/3", "2/3", 0.0567], ["Ge", "2b", 0, 0, 0], ["Si", "6h", 0.371, 0.1292, 0.25], ["O", "6h", 0.4887, 0.4112, 0.25], ["O", "12i", 0.018, 0.7779, 0.6088]], "relaxed_in": "r²SCAN", "starting_structure": "a guess, made by putting other elements into another crystal's structure, and relaxing or resizing it with learned potentials"}, "values": {"filled_shells": {"K 3p": {"electrons_per_atom": 6.0, "centre_eV": -11.46, "lower_mark_eV": -11.7, "upper_mark_eV": -11.4}, "Ge 4s": {"electrons_per_atom": 0.6, "centre_eV": -8.39, "lower_mark_eV": -9.4, "upper_mark_eV": -6.0}, "Ge 4p": {"electrons_per_atom": 1.0, "centre_eV": -5.23, "lower_mark_eV": -7.0, "upper_mark_eV": -3.2}, "Si 3p": {"electrons_per_atom": 0.9, "centre_eV": -4.6, "lower_mark_eV": -7.2, "upper_mark_eV": -1.8}, "O 2p": {"electrons_per_atom": 5.2, "centre_eV": -2.76, "lower_mark_eV": -6.6, "upper_mark_eV": -0.6}}, "shares_within_0.3_eV_of_the_valence_band_top_percent": {"O 2p": 98, "the rest": 2}, "shares_within_0.3_eV_of_the_conduction_band_bottom_percent": {"Ge 4s": 12, "O 2p": 6, "Si 3p": 1, "the rest": 81}, "shares_of_the_highest_filled_state_percent": {"O 2p": 99, "the rest": 1}, "shares_of_the_lowest_empty_state_percent": {"Ge 4s": 11, "O 2p": 4, "Si 3p": 1, "the rest": 85}}, "ground_state": {"method": "r²SCAN", "program": "our DFT code", "energy_above_hull_meV_per_atom": 0, "magnetic_order": "none"}, "notes_on_the_results": {"notes": ["The highest energy at which K 3p holds most of the states is −11.33 eV, and the next band begins 1.75 eV above that.", "The rest of the states lies in shells that aren't named, such as most elements' outer s, or in no orbital, as between the atoms. At the conduction-band bottom it is so large that the named shells are a poor description. Most metals' empty p shells aren't projected on, so their neighbours' counts and shares take in part of that weight."]}, "run_times": {"this_property": ["Our DFT code, r²SCAN single point with density of states (30 atoms, 75 k-points, 600-point k-mesh for the density of states): 28 s on 16 vCPUs (Intel Xeon)."]}}